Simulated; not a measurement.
{"material": "P-4m2 InGaP₂(112) [zincblende (110)] on P2₁/c SrNb₂O₆(010)", "family": "junctions of semiconductors and insulators", "design": {"substrate": "SrNb2O6", "film": "InGaP2", "fit": 1}, "method": "One abrupt interface between two stoichiometric slabs in vacuum, at 0 K, with the film strained to the substrate. Indices are on the axes of each space group's standard setting. Each crystal was relaxed beforehand in r²SCAN+rVV10 in VASP. The learned potential PET-MAD ranked its faces and endings, and with D3 chose the arrangement, and but for magnetic metals and some other magnets set the film's thinning and inner displacements and each slab's far face, which DFT holds as they are. r²SCAN+rVV10 in our DFT code (PAW, 480 eV, dipole correction) relaxed up to 6 Å on each side of the interface, and the same atoms of each slab alone, for up to three pairs of endings. The values are those of the pair with the highest work of separation less the cost of its two cuts, which is the potential's less what the bare slabs gain in DFT. Band edges are those of the unstrained bulk crystals in HSE06, plus any spin–orbit shift from r²SCAN in VASP, lined up by the atoms' potentials in each slab's middle, and followed to the interface along any field there.", "check_against_measurements": {"summary": "The valence offsets were compared with published measurements on 103 pairs, whatever face was measured, and the conduction offsets on 40, many of them derived from measured gaps. They were 0.91 and 0.93 eV off (root mean square). Half of the valence offsets were within 0.38 eV, but 19 missed by over 1 eV, and the worst by 3.9 eV. Sorted afterwards, those with a face that is said to be made neutral by a partly filled plane, or with a warning of a field, did no better than predicting no change, and those with a gap of over 6 eV were about 1.2 eV off. The work and the dipole are unchecked. About a fifth of the library was added after this comparison: most of its magnets, ordered alloys and semimetals, every crystal of over 24 atoms, and those with Pr, Nd or a noble gas.", "properties": {"valence offset": {"bar": "missed, with a mean error in a change of 0.92 eV, against a bar of 0.35 and 1.76 for predicting no change", "least_change_taken_as_resolved": "0.95 eV"}, "conduction offset": {"bar": "missed, with a mean error in a change of 0.70 eV, against a bar of 0.35 and 1.42 for predicting no change", "least_change_taken_as_resolved": "0.95 eV"}}}, "warnings": ["Only those faces of SrNb₂O₆ that have small cells were tried, so it may have one of lower energy.", "InGaP₂ is a small ordered cell, which stands for a crystal whose mixed atoms are usually disordered. Its gap and band edges may differ from a random one's by a few tenths of an eV.", "Nothing tests how far the two crystals would react in time, or whether this interface could be grown. Other faces, endings or oxygen contents can give very different values."], "substrate": {"formula": "SrNb2O6", "space_group": "P2_1/c", "lattice_lengths_A": [7.688, 5.586, 11.003], "face": "(010)", "cells_in_the_ending": 1, "outer_planes_before_relaxing": "O₂, O₃ at 0.4 Å, SrNb₂O at 1.0 Å, SrNb₂O at 1.4 Å", "on_the_relaxed_bare_face": "each element's outermost atom lies at a depth of 0.0 Å for O, 1.0 Å for Nb and 1.2 Å for Sr", "hse06_gap_eV": 4.51, "r2scan_rvv10_gap_without_spin_orbit_coupling_eV": 3.51, "spin_orbit_coupling_included": true, "bare_ionisation_energy_eV": 7.73, "bare_electron_affinity_eV": 3.22}, "film": {"formula": "InGaP2", "space_group": "P-4m2", "lattice_lengths_A": [3.985, 3.985, 5.709], "face": "(112)", "cells_in_the_ending": 1, "outer_planes_before_relaxing": "InGaP₂, InGaP₂ at 2.1 Å", "on_the_relaxed_bare_face": "each element's outermost atom lies at a depth of 0.0 Å for P, 0.7 Å for In and 0.8 Å for Ga", "note": "The lattice lengths are the unstrained crystal's, and the bare levels the strained film's.", "hse06_gap_eV": 1.78, "r2scan_rvv10_gap_without_spin_orbit_coupling_eV": 1.39, "spin_orbit_coupling_included": true, "bare_ionisation_energy_eV": 5.46, "bare_electron_affinity_eV": 3.68}, "fit": "2 cells of InGaP₂(112) on 1 of SrNb₂O₆(010), with [11-1] along [100], in 84.6 Å² and 214 atoms; the film is strained by −2.3% and −4.2% in the plane and +2.2% along its normal", "values": {"valence_offset_eV": 3.31, "conduction_offset_eV": 0.58, "work_of_separation_J_per_m2": 0.56, "shortest_distance_across_A": 2.01, "interface_dipole_eV": 1.04, "alignment": "staggered (type II), with the lower conduction edge in SrNb₂O₆ and the higher valence edge in InGaP₂"}, "standard_errors": {}, "definitions": {"valence_offset_eV": "The film's valence edge less the substrate's.", "conduction_offset_eV": "The film's conduction edge less the substrate's.", "work_of_separation_J_per_m2": "The energy to part the interface into two relaxed slabs, with the film still strained.", "shortest_distance_across_A": "The shortest distance between an atom of the substrate and one of the film.", "interface_dipole_eV": "How far joining raises the film's levels against the substrate's, from where a common vacuum level puts them."}, "search": ["the learned potential PET-MAD, with D3's dispersion, relaxed 32 placings, and has a work of separation of 0.57 J/m² for this one", "SrNb₂O₆ ends, before relaxing and in one cell of its face, in O₂, O₃ at 0.4 Å, SrNb₂O at 1.0 Å, SrNb₂O at 1.4 Å", "InGaP₂ ends, before relaxing and in one cell of its face, in InGaP₂, InGaP₂ at 2.1 Å", "InGaP₂'s indices are on its ordered cell's axes, and its (112) is the (110) face of its parent zincblende"], "other_endings": [], "bonding": "shortest distance across 2.01 Å (Ga–O, the film's atom first); contacts within 1.17 times their covalent radii and 0.7 Å of both atoms' shortest: Ga–O 1.2 per nm² at 2.01 Å, In–O 1.2 per nm² at 2.22 Å, P–Sr 1.2 per nm² at 3.08 Å", "structure": {"cell_A": [[7.688, 0.0, 0.0], [0.068, 11.002, 0.0], [0.0, 0.0, 56.0]], "symbols": "O O O O O Sr Nb O Nb Nb O Nb Sr O O O O O O O O O O Sr Nb O Nb Nb O Nb Sr O O O O O O O O O O Sr Nb O Nb Nb O Nb Sr O O O O O O O O O O Sr Nb O Nb Nb O Nb Sr O O O O O O O O O O Sr Nb O Nb Nb O Nb Sr O O O O O O O O O O Sr Nb O Nb Nb O Nb Sr O O O O O O O O O O Sr Nb O Nb Nb O Nb Sr O O O O O P In Ga P P In Ga P P In Ga P P In Ga P P In Ga P P In Ga P P In Ga P P In Ga P P In Ga P P In Ga P P In Ga P P In Ga P P In Ga P P In Ga P P In Ga P P In Ga P P In Ga P P In Ga P P In Ga P P In Ga P P In Ga P P In Ga P", "substrate_atoms": 126, "positions_from_the_learned_potential_A": [[3.73, 0.2, 7.05], [0.1, 0.2, 7.04], [5.83, 9.2, 7.39], [3.61, 3.3, 7.48], [0.25, 3.3, 7.49], [5.8, 6.05, 8.26], [4.01, 9.54, 8.04], [5.77, 1.58, 8.37], [7.74, 9.54, 8.04], [0.03, 1.71, 8.26], [1.99, 9.26, 7.93], [3.83, 1.71, 8.26], [1.95, 4.87, 8.51], [7.53, 7.68, 8.83], [4.09, 7.69, 8.84], [1.93, 1.41, 8.85], [7.54, 10.48, 9.56], [4.18, 10.47, 9.56], [4.13, 5.15, 9.72], [7.46, 5.14, 9.73], [1.95, 6.83, 10.22], [4.1, 2.29, 10.25], [7.47, 2.27, 10.26], [2.0, 10.73, 10.82], [3.75, 7.1, 10.76], [1.95, 3.94, 10.84], [7.73, 7.11, 10.78], [0.08, 3.9, 11.15], [5.8, 7.09, 10.94], [4.01, 3.91, 11.18], [5.78, 0.52, 11.14], [0.44, 8.68, 11.74], [3.5, 8.67, 11.76], [5.8, 4.04, 11.77], [0.26, 5.81, 12.19], [3.66, 5.8, 12.19], [3.59, 0.29, 12.55], [0.27, 0.29, 12.56], [5.84, 9.58, 12.98], [3.47, 3.17, 13.0], [0.4, 3.18, 13.02], [5.8, 5.93, 13.58], [4.08, 9.43, 13.59], [5.76, 1.62, 13.59], [0.15, 9.42, 13.63], [7.61, 1.59, 13.93], [1.99, 9.39, 13.96], [3.68, 1.57, 13.97], [1.95, 5.08, 13.98], [7.36, 7.82, 14.53], [4.29, 7.83, 14.56], [1.91, 1.42, 14.57], [7.49, 10.72, 15.0], [4.17, 10.72, 15.01], [4.14, 5.22, 15.35], [7.46, 5.21, 15.35], [1.95, 6.92, 15.78], [4.26, 2.33, 15.79], [7.33, 2.32, 15.82], [1.99, 10.58, 16.37], [3.71, 7.07, 16.38], [1.96, 3.88, 16.39], [7.64, 7.09, 16.42], [0.11, 3.91, 16.73], [5.8, 7.12, 16.76], [4.04, 3.93, 16.77], [5.77, 0.42, 16.77], [0.43, 8.68, 17.33], [3.5, 8.67, 17.36], [5.81, 4.08, 17.37], [0.3, 5.79, 17.79], [3.62, 5.79, 17.8], [3.59, 0.29, 18.14], [0.27, 0.29, 18.14], [5.84, 9.58, 18.57], [3.47, 3.17, 18.58], [0.4, 3.18, 18.61], [5.8, 5.93, 19.17], [4.08, 9.43, 19.17], [5.76, 1.62, 19.18], [0.15, 9.42, 19.21], [7.61, 1.59, 19.52], [1.99, 9.39, 19.55], [3.68, 1.57, 19.56], [1.95, 5.08, 19.56], [7.36, 7.82, 20.12], [4.29, 7.83, 20.15], [1.91, 1.42, 20.16], [7.49, 10.72, 20.59], [4.17, 10.72, 20.59], [4.11, 5.21, 20.96], [7.47, 5.2, 20.96], [1.95, 6.95, 21.4], [4.25, 2.34, 21.41], [7.31, 2.34, 21.42], [2.0, 10.52, 21.96], [3.74, 7.09, 21.95], [1.94, 3.91, 22.15], [7.64, 7.11, 21.99], [0.04, 3.92, 22.35], [5.8, 7.09, 22.34], [4.0, 3.92, 22.38], [5.77, 0.33, 22.31], [0.3, 8.76, 22.87], [3.62, 8.73, 22.88], [5.79, 4.14, 22.96], [0.29, 5.85, 23.4], [3.63, 5.84, 23.4], [3.64, 0.48, 23.64], [0.27, 0.51, 23.58], [5.82, 9.64, 24.3], [3.57, 3.3, 24.32], [0.27, 3.33, 24.33], [5.8, 6.03, 24.7], [3.92, 9.29, 24.82], [5.77, 1.73, 25.1], [7.73, 9.29, 24.81], [0.13, 1.53, 25.05], [1.98, 9.51, 24.79], [3.84, 1.54, 25.09], [1.95, 5.11, 24.97], [7.53, 7.68, 25.53], [4.1, 7.67, 25.51], [1.92, 1.63, 25.72], [7.57, 10.84, 26.12], [4.05, 10.81, 26.22], [1.56, 3.76, 48.96], [3.65, 10.41, 48.23], [7.41, 10.33, 48.19], [5.58, 3.53, 48.76], [7.34, 1.06, 46.65], [1.65, 2.55, 46.7], [5.5, 2.49, 46.61], [3.64, 1.09, 46.42], [5.46, 3.82, 44.63], [7.51, 10.78, 44.5], [3.63, 10.71, 44.48], [1.76, 3.78, 44.46], [3.54, 1.08, 42.57], [5.54, 2.54, 42.47], [1.69, 2.49, 42.47], [7.53, 1.07, 42.37], [1.66, 3.83, 40.52], [3.7, 10.79, 40.42], [7.54, 10.74, 40.42], [5.65, 3.82, 40.32], [7.43, 1.08, 38.47], [1.75, 2.54, 38.37], [5.59, 2.49, 38.37], [3.74, 1.07, 38.27], [5.55, 3.83, 36.42], [7.59, 10.79, 36.33], [3.74, 10.74, 36.32], [1.86, 3.82, 36.22], [3.64, 1.08, 34.37], [5.64, 2.54, 34.28], [1.79, 2.49, 34.27], [7.63, 1.07, 34.17], [1.75, 3.69, 32.24], [3.77, 10.91, 32.12], [7.65, 10.81, 32.17], [5.75, 3.73, 32.06], [7.52, 1.04, 30.1], [1.84, 2.5, 29.93], [5.67, 2.46, 29.99], [3.84, 1.02, 29.82], [5.56, 3.81, 27.92], [7.64, 10.31, 28.23], [3.92, 10.23, 28.09], [1.93, 4.12, 27.89], [1.6, 9.26, 48.96], [3.62, 4.91, 48.23], [7.38, 4.83, 48.19], [5.62, 9.03, 48.76], [7.37, 6.56, 46.65], [1.68, 8.05, 46.7], [5.53, 7.99, 46.61], [3.68, 6.59, 46.42], [5.5, 9.32, 44.63], [7.47, 5.28, 44.5], [3.6, 5.21, 44.48], [1.79, 9.28, 44.46], [3.57, 6.58, 42.57], [5.58, 8.04, 42.47], [1.73, 7.99, 42.47], [7.57, 6.57, 42.37], [1.69, 9.33, 40.52], [3.66, 5.29, 40.42], [7.5, 5.24, 40.42], [5.69, 9.32, 40.32], [7.47, 6.58, 38.47], [1.78, 8.04, 38.37], [5.62, 7.99, 38.37], [3.77, 6.57, 38.27], [5.59, 9.33, 36.42], [7.56, 5.29, 36.33], [3.71, 5.24, 36.32], [1.89, 9.32, 36.22], [3.67, 6.58, 34.37], [5.68, 8.04, 34.28], [1.83, 7.99, 34.27], [7.67, 6.57, 34.17], [1.8, 9.39, 32.36], [3.74, 5.16, 32.34], [7.61, 5.13, 32.3], [5.77, 9.45, 32.2], [7.56, 6.65, 30.55], [1.89, 8.08, 30.23], [5.74, 8.06, 30.33], [3.9, 6.64, 30.37], [5.71, 8.78, 28.17], [7.5, 5.19, 28.6], [3.83, 5.1, 28.7], [2.0, 8.97, 27.96]], "relaxed_positions_A": [[3.73, 0.2, 7.05], [0.1, 0.2, 7.04], [5.83, 9.2, 7.39], [3.61, 3.3, 7.48], [0.25, 3.3, 7.49], [5.8, 6.05, 8.26], [4.01, 9.54, 8.04], [5.77, 1.58, 8.37], [7.74, 9.54, 8.04], [0.03, 1.71, 8.26], [1.99, 9.26, 7.93], [3.83, 1.71, 8.26], [1.95, 4.87, 8.51], [7.53, 7.68, 8.83], [4.09, 7.69, 8.84], [1.93, 1.41, 8.85], [7.54, 10.48, 9.56], [4.18, 10.47, 9.56], [4.13, 5.15, 9.72], [7.46, 5.14, 9.73], [1.95, 6.83, 10.22], [4.1, 2.29, 10.25], [7.47, 2.27, 10.26], [2.0, 10.73, 10.82], [3.75, 7.1, 10.76], [1.95, 3.94, 10.84], [7.73, 7.11, 10.78], [0.08, 3.9, 11.15], [5.8, 7.09, 10.94], [4.01, 3.91, 11.18], [5.78, 0.52, 11.14], [0.44, 8.68, 11.74], [3.5, 8.67, 11.76], [5.8, 4.04, 11.77], [0.26, 5.81, 12.19], [3.66, 5.8, 12.19], [3.59, 0.29, 12.55], [0.27, 0.29, 12.56], [5.84, 9.58, 12.98], [3.47, 3.17, 13.0], [0.4, 3.18, 13.02], [5.8, 5.93, 13.58], [4.08, 9.43, 13.59], [5.76, 1.62, 13.59], [0.15, 9.42, 13.63], [7.61, 1.59, 13.93], [1.99, 9.39, 13.96], [3.68, 1.57, 13.97], [1.95, 5.08, 13.98], [7.36, 7.82, 14.53], [4.29, 7.83, 14.56], [1.91, 1.42, 14.57], [7.49, 10.72, 15.0], [4.17, 10.72, 15.01], [4.14, 5.22, 15.35], [7.46, 5.21, 15.35], [1.95, 6.92, 15.78], [4.26, 2.33, 15.79], [7.33, 2.32, 15.82], [1.99, 10.58, 16.37], [3.71, 7.07, 16.38], [1.96, 3.88, 16.39], [7.64, 7.09, 16.42], [0.11, 3.91, 16.73], [5.8, 7.12, 16.76], [4.04, 3.93, 16.77], [5.77, 0.42, 16.77], [0.43, 8.68, 17.33], [3.5, 8.67, 17.36], [5.81, 4.08, 17.37], [0.3, 5.79, 17.79], [3.62, 5.79, 17.8], [3.59, 0.29, 18.14], [0.27, 0.29, 18.14], [5.84, 9.58, 18.57], [3.47, 3.17, 18.58], [0.4, 3.18, 18.61], [5.8, 5.93, 19.17], [4.08, 9.43, 19.17], [5.76, 1.62, 19.18], [0.15, 9.42, 19.21], [7.61, 1.59, 19.52], [1.99, 9.39, 19.55], [3.68, 1.57, 19.56], [1.95, 5.08, 19.56], [7.36, 7.82, 20.12], [4.29, 7.83, 20.15], [1.91, 1.42, 20.16], [7.49, 10.72, 20.59], [4.17, 10.72, 20.59], [4.11, 5.22, 20.95], [7.47, 5.22, 20.96], [1.95, 6.97, 21.4], [4.25, 2.34, 21.38], [7.31, 2.34, 21.4], [1.99, 10.53, 21.99], [3.74, 7.08, 21.95], [1.95, 3.88, 22.04], [7.64, 7.1, 21.99], [0.08, 3.91, 22.36], [5.8, 7.08, 22.35], [4.01, 3.91, 22.39], [5.77, 0.36, 22.33], [0.29, 8.76, 22.84], [3.64, 8.73, 22.86], [5.79, 4.12, 22.95], [0.29, 5.82, 23.39], [3.63, 5.81, 23.4], [3.65, 0.48, 23.65], [0.25, 0.52, 23.59], [5.81, 9.6, 24.28], [3.53, 3.28, 24.27], [0.31, 3.32, 24.28], [5.8, 6.01, 24.72], [3.92, 9.3, 24.82], [5.76, 1.74, 25.08], [7.73, 9.29, 24.8], [0.12, 1.52, 25.07], [1.98, 9.54, 24.71], [3.83, 1.53, 25.1], [1.96, 5.27, 25.05], [7.58, 7.65, 25.48], [4.04, 7.65, 25.47], [1.92, 1.61, 25.73], [7.56, 10.82, 26.1], [4.05, 10.8, 26.21], [1.57, 3.73, 48.97], [3.66, 10.38, 48.24], [7.42, 10.29, 48.2], [5.59, 3.49, 48.77], [7.34, 1.03, 46.66], [1.66, 2.51, 46.71], [5.5, 2.45, 46.62], [3.65, 1.05, 46.43], [5.47, 3.79, 44.64], [7.52, 10.74, 44.51], [3.64, 10.68, 44.49], [1.76, 3.74, 44.47], [3.55, 1.05, 42.58], [5.55, 2.5, 42.49], [1.7, 2.46, 42.48], [7.54, 1.04, 42.39], [1.67, 3.8, 40.53], [3.7, 10.75, 40.44], [7.54, 10.71, 40.43], [5.66, 3.79, 40.34], [7.44, 1.05, 38.48], [1.76, 2.5, 38.39], [5.6, 2.46, 38.38], [3.75, 1.04, 38.29], [5.56, 3.8, 36.43], [7.6, 10.75, 36.34], [3.75, 10.71, 36.33], [1.87, 3.79, 36.24], [3.65, 1.05, 34.38], [5.65, 2.5, 34.29], [1.8, 2.46, 34.28], [7.64, 1.04, 34.19], [1.75, 3.66, 32.24], [3.78, 10.86, 32.14], [7.66, 10.77, 32.19], [5.76, 3.69, 32.06], [7.53, 1.01, 30.09], [1.85, 2.47, 29.95], [5.67, 2.43, 29.99], [3.85, 0.97, 29.82], [5.56, 3.76, 27.89], [7.65, 10.26, 28.25], [3.91, 10.2, 28.12], [1.96, 4.04, 27.88], [1.6, 9.23, 48.97], [3.63, 4.88, 48.24], [7.39, 4.79, 48.2], [5.63, 8.99, 48.77], [7.38, 6.53, 46.66], [1.69, 8.01, 46.71], [5.54, 7.95, 46.62], [3.69, 6.55, 46.43], [5.51, 9.29, 44.64], [7.48, 5.24, 44.51], [3.61, 5.18, 44.49], [1.8, 9.24, 44.47], [3.58, 6.55, 42.58], [5.58, 8.0, 42.49], [1.74, 7.96, 42.48], [7.58, 6.54, 42.39], [1.7, 9.3, 40.53], [3.67, 5.25, 40.44], [7.51, 5.21, 40.43], [5.7, 9.29, 40.34], [7.47, 6.55, 38.48], [1.79, 8.0, 38.39], [5.63, 7.96, 38.38], [3.78, 6.54, 38.29], [5.59, 9.3, 36.43], [7.56, 5.25, 36.34], [3.72, 5.21, 36.33], [1.9, 9.29, 36.24], [3.68, 6.55, 34.38], [5.68, 8.0, 34.29], [1.84, 7.96, 34.28], [7.68, 6.54, 34.19], [1.81, 9.35, 32.35], [3.75, 5.12, 32.35], [7.61, 5.1, 32.31], [5.78, 9.4, 32.19], [7.57, 6.6, 30.54], [1.89, 8.04, 30.21], [5.75, 8.01, 30.32], [3.9, 6.6, 30.37], [5.7, 8.74, 28.14], [7.52, 5.12, 28.61], [3.84, 5.06, 28.71], [2.01, 8.93, 27.93]], "largest_force_eV_per_A": 0.05}, "run_times": ["structure search with the learned potential PET-MAD and D3 (214 atoms): 610 s on 16 vCPUs (AMD EPYC).", "r²SCAN+rVV10 potentials and edges of a bulk crystal in our DFT code, 2 runs (4 to 36 atoms): 5 to 17 s each on 16 vCPUs (AMD EPYC).", "HSE06 band edges of a bulk crystal in our DFT code (36 atoms): 12 s on 60 vCPUs (AMD EPYC).", "HSE06 band edges of a bulk crystal in our DFT code (4 atoms): 8 s on 16 vCPUs (AMD EPYC).", "r²SCAN+rVV10 relaxation of a slab in our DFT code, 3 runs (88 to 214 atoms): 67 to 982 s each on 16 vCPUs (AMD EPYC, Intel Xeon).", "r²SCAN+rVV10 single point of a slab in our DFT code, 3 runs (88 to 214 atoms): 65 to 364 s each on 16 vCPUs (AMD EPYC, Intel Xeon)."]}